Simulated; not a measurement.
{"series": "Paramagnetic pairs with an interstitial H in θ-Al₂O₃, at the charge -1", "what_changes": "its partner (a small v is a vacancy)", "about": "These values are gathered from the members' own records, and the series may have further members that aren't given here. A pair of members is compared in the methods that have both. The methods disagree on it if two put it in opposite orders, each by more than any stated margin, and it's otherwise too close to tell if one is within that margin. Signs are counted likewise. A percentage is null where the mean size is within the margin. Agreement between methods doesn't show that they're right.", "quantities": [{"quantity": "the principal hyperfine coupling of ²⁷Al, for the shell and along the axis where it's largest in HSE06, in MHz", "methods_and_checks": ["These are calculated by DFT in VASP, in HSE06, a dielectric-dependent PBE0, r²SCAN and PBEsol, all at HSE06's static structure, with no spin–orbit coupling. Even in the hybrids, a small isotropic part can be off by tens of per cent or more for that reason, as each record's tests on radicals show. Each cell has one k-point. For the same spin density a coupling goes as 1/S. Against measured couplings, HSE06's median error in size was 7% for nuclei other than transition-metal guests' own, which passed our check, and 39% for those, which missed it: d³ and d⁵ ions were too small, and the d⁷ and d⁸ ions of Co, Ni and Cu too large."], "members": [{"member": "F_O, S = 1/2", "note": "on site 1 of O's 3 kinds (3 Al at a mean 1.83 Å in the crystal); never the lowest charge", "HSE06": 729.0, "DD-PBE0": 734.0, "r²SCAN": 708.0, "PBEsol": 660.0}, {"member": "H_i, S = 1/2", "note": "never the lowest charge", "HSE06": 26.2, "DD-PBE0": 24.4, "r²SCAN": 26.0, "PBEsol": 41.2}, {"member": "Hf_Al, S = 1/2", "note": "on site 2 of Al's 2 kinds (6 O at a mean 1.93 Å in the crystal)", "HSE06": 229.0, "DD-PBE0": 221.0, "r²SCAN": 240.0, "PBEsol": 248.0}, {"member": "Mg_Al, S = 1/2", "note": "on site 2 of Al's 2 kinds (6 O at a mean 1.93 Å in the crystal); never the lowest charge", "HSE06": 36.5, "DD-PBE0": 34.7, "r²SCAN": 36.3, "PBEsol": 51.5}, {"member": "N_O, S = 1/2", "note": "on site 1 of O's 3 kinds (3 Al at a mean 1.83 Å in the crystal); never the lowest charge", "HSE06": 285.0, "DD-PBE0": 286.0, "r²SCAN": 275.0, "PBEsol": 255.0}, {"member": "v_Al, S = 1/2", "note": "on site 1 of Al's 2 kinds (4 O at a mean 1.77 Å in the crystal)", "HSE06": -25.8, "DD-PBE0": -26.1, "r²SCAN": -25.9, "PBEsol": -23.8}], "agreement": {"margin": 1.0, "all methods": {"on_each_member's_sign": {"agree": 6, "disagree": 0}, "on_each_pair's_order": {"agree": 15, "disagree": 0}}, "DD-PBE0 against HSE06": {"on_each_member's_sign": {"agree": 6, "disagree": 0}, "on_each_pair's_order": {"agree": 15, "disagree": 0}, "mean_difference": -0.983, "mean_absolute_difference_as_percent_of_the_mean_size": 1.3, "mean_absolute_difference_in_changes_between_members_as_percent_of_their_mean_size": 1.6}, "r²SCAN against HSE06": {"on_each_member's_sign": {"agree": 6, "disagree": 0}, "on_each_pair's_order": {"agree": 15, "disagree": 0}, "mean_difference": -3.42, "mean_absolute_difference_as_percent_of_the_mean_size": 3.2, "mean_absolute_difference_in_changes_between_members_as_percent_of_their_mean_size": 4.0}, "PBEsol against HSE06": {"on_each_member's_sign": {"agree": 6, "disagree": 0}, "on_each_pair's_order": {"agree": 15, "disagree": 0}, "mean_difference": -8.0, "mean_absolute_difference_as_percent_of_the_mean_size": 11.3, "mean_absolute_difference_in_changes_between_members_as_percent_of_their_mean_size": 12.4}}}, {"quantity": "the principal hyperfine coupling of ¹⁷O, for the shell and along the axis where it's largest in HSE06, in MHz", "methods_and_checks": ["These are calculated by DFT in VASP, in HSE06, a dielectric-dependent PBE0, r²SCAN and PBEsol, all at HSE06's static structure, with no spin–orbit coupling. Even in the hybrids, a small isotropic part can be off by tens of per cent or more for that reason, as each record's tests on radicals show. Each cell has one k-point. For the same spin density a coupling goes as 1/S. Against measured couplings, HSE06's median error in size was 7% for nuclei other than transition-metal guests' own, which passed our check, and 39% for those, which missed it: d³ and d⁵ ions were too small, and the d⁷ and d⁸ ions of Co, Ni and Cu too large."], "members": [{"member": "F_O, S = 1/2", "note": "on site 1 of O's 3 kinds (3 Al at a mean 1.83 Å in the crystal); never the lowest charge", "HSE06": -162.0, "DD-PBE0": -164.0, "r²SCAN": -164.0, "PBEsol": -148.0}, {"member": "H_i, S = 1/2", "note": "never the lowest charge", "HSE06": -210.0, "DD-PBE0": -216.0, "r²SCAN": -219.0, "PBEsol": -185.0}, {"member": "Hf_Al, S = 1/2", "note": "on site 2 of Al's 2 kinds (6 O at a mean 1.93 Å in the crystal)", "HSE06": -84.5, "DD-PBE0": -83.8, "r²SCAN": -88.8, "PBEsol": -87.1}, {"member": "Mg_Al, S = 1/2", "note": "on site 2 of Al's 2 kinds (6 O at a mean 1.93 Å in the crystal); never the lowest charge", "HSE06": -244.0, "DD-PBE0": -251.0, "r²SCAN": -252.0, "PBEsol": -219.0}, {"member": "N_O, S = 1/2", "note": "on site 1 of O's 3 kinds (3 Al at a mean 1.83 Å in the crystal); never the lowest charge", "HSE06": -143.0, "DD-PBE0": -145.0, "r²SCAN": -144.0, "PBEsol": -127.0}, {"member": "v_Al, S = 1/2", "note": "on site 1 of Al's 2 kinds (4 O at a mean 1.77 Å in the crystal)", "HSE06": -315.0, "DD-PBE0": -325.0, "r²SCAN": -358.0, "PBEsol": -244.0}], "agreement": {"margin": 1.0, "all methods": {"on_each_member's_sign": {"agree": 6, "disagree": 0}, "on_each_pair's_order": {"agree": 15, "disagree": 0}}, "DD-PBE0 against HSE06": {"on_each_member's_sign": {"agree": 6, "disagree": 0}, "on_each_pair's_order": {"agree": 15, "disagree": 0}, "mean_difference": -4.38, "mean_absolute_difference_as_percent_of_the_mean_size": 2.4, "mean_absolute_difference_in_changes_between_members_as_percent_of_their_mean_size": 4.8}, "r²SCAN against HSE06": {"on_each_member's_sign": {"agree": 6, "disagree": 0}, "on_each_pair's_order": {"agree": 15, "disagree": 0}, "mean_difference": -11.2, "mean_absolute_difference_as_percent_of_the_mean_size": 5.8, "mean_absolute_difference_in_changes_between_members_as_percent_of_their_mean_size": 15.6}, "PBEsol against HSE06": {"on_each_member's_sign": {"agree": 6, "disagree": 0}, "on_each_pair's_order": {"agree": 15, "disagree": 0}, "mean_difference": 24.7, "mean_absolute_difference_as_percent_of_the_mean_size": 13.3, "mean_absolute_difference_in_changes_between_members_as_percent_of_their_mean_size": 27.3}}}]}